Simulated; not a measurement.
{"title": "Diffusion of Ag through θ-TaN, as an interstitial", "series": ["Ag in conducting nitrides, between the sites", "Guests in θ-TaN, between the sites"], "method": "Plane-wave PAW DFT in our DFT code, in a neutral periodic cell of the ideal crystal, of fixed size, at 0 K, with no zero-point energy or spin–orbit coupling. The learned potential PET-OMat-S 1.0 proposed starting structures, and gives none of the values. r²SCAN relaxed them with quicker settings: a 2×2×2 k-mesh, a smearing of 0.2 eV, coarser grids, larger cores for a host's late metals, and plane waves that fade out around 390 eV. r²SCAN's energies are single points at those structures, on a 6×6×6 mesh (interpolated from a coarser one) with that cutoff at 510 eV and a search for lower electronic and magnetic states, and are extrapolated from a smearing of 0.1 eV to none. PBEsol, RPBE and optB86b-vdW gave single points on the coarse mesh, with spin only where r²SCAN has moments and with those structures stretched to each one's own lattice, and take r²SCAN's correction for the mesh. Tantalum has 13 valence electrons. ", "search": "The potential found 12 forms and tried 115 paths between them. r²SCAN then made 20 relaxations, screened the saddles that could matter by single points, and made 12 climbing-image elastic bands, from bent starts. No saddle's vibrations were calculated. The search lets the guest push out a host atom that stays near, but adds no other defect to the ideal crystal. This is diffusion through the perfect lattice, while in a real film grain boundaries are often much faster.", "definitions": "The migration barrier is the highest saddle of the lowest path found on which the guest can travel without end, over the defect's lowest form. The highest saddle over the guest's own element is the solution energy plus the barrier. The guest comes from face-centred cubic Ag. A relaxation volume is by how much the defect would swell the crystal at a fixed shape (which the bulk modulus also assumes), and directions are on the conventional cell's three axes.", "known_errors": "Interstitials' barriers in compounds haven't been checked against measurements. In tests, a final mesh 1.6 times as dense moved 9 barriers by 0.01 eV on average (0.4% of their size, and 0.03 eV at most), and 21 vacancies' formation energies by 0.03 eV on average (1.4% of their size, and 0.13 eV at most). Cells of twice the size moved 14 barriers by 0.09 eV on average (3.0% of their size, and 0.39 eV at most), and 12 vacancies' formation energies by 0.07 eV on average (2.3% of their size, and 0.29 eV at most). VASP in our DFT code's place moved 7 barriers by 0.01 eV on average (0.3% of their size, and 0.02 eV at most), and 4 vacancies' formation energies by 0.01 eV on average (0.3% of their size, and 0.02 eV at most). The search can miss a lower path or form. Of 53 routes that a test searched again, twice as hard and with other potentials, 4 ended with a saddle or a resting form over 0.1 eV lower, and 2 with one that much higher, by up to 23% of the barrier. ", "doubts": ["Some of these results are doubtful; see the notes after them."], "host": {"name": "θ-TaN", "structure": "WC type", "space_group": "P-6m2 (187)", "r²SCAN lattice constants, Å": [2.936, 2.936, 2.885], "r²SCAN bulk modulus, GPa": 357, "supercell": "128 sites, at least 11.54 Å from their images", "formation energy, eV per atom": {"r²SCAN": -1.33, "PBEsol": -1.33, "RPBE": -0.94, "optB86b-vdW": -1.33}, "r²SCAN mean Bader charges, e": {"Ta": 1.66, "N": -1.66}, "r²SCAN chemical potentials, in eV from the pure elements'": {"Ta-rich": {"Ta": 0.0, "N": -2.65}, "N-rich": {"Ta": -2.65, "N": 0.0}}}, "values": {"migration barrier, eV": {"r²SCAN": 1.81, "PBEsol": 1.79, "RPBE": 1.69, "optB86b-vdW": 1.83}, "solution energy, eV": {"r²SCAN": 14.58, "PBEsol": 14.14, "RPBE": 13.63, "optB86b-vdW": 13.98}, "highest saddle over the guest's own element, eV": {"r²SCAN": 16.38, "PBEsol": 15.93, "RPBE": 15.33, "optB86b-vdW": 15.81}, "directions": "That barrier is for travel within the (0 0 1) plane or any equivalent.", "migration barrier in all three dimensions (an upper bound), eV": {"r²SCAN": 3.82, "PBEsol": 4.05, "RPBE": 3.99, "optB86b-vdW": 3.99}, "with the guest never resting on a host atom's site": {"lowest such form over the lowest of all, eV": {"r²SCAN": 0.4, "PBEsol": 0.32, "RPBE": 0.59, "optB86b-vdW": 0.44}, "migration barrier from that form, eV": {"r²SCAN": 2.74, "PBEsol": 2.68, "RPBE": 2.37, "optB86b-vdW": 2.58}}, "agreement": "r²SCAN, PBEsol, RPBE and optB86b-vdW put the migration barrier from 1.69 to 1.83 eV, a spread of 8% of r²SCAN's value."}, "rates": {"about": "Each is log₁₀ of a rate in s⁻¹, as ν exp(−E/kT) with that functional's energy. ν is 2.6 THz, the frequency in a sine-shaped well of the limiting hop's r²SCAN height, length and mass. That leaves out the entropy and the number of equivalent hops, which can add two or more decades, and an error of 0.1 eV is 0.75 decades at 400 °C.", "one interstitial's passages over the highest saddle": {"100 °C": {"r²SCAN": -12.0, "PBEsol": -11.8, "RPBE": -10.4, "optB86b-vdW": -12.3}, "400 °C": {"r²SCAN": -1.1, "PBEsol": -1.0, "RPBE": -0.2, "optB86b-vdW": -1.3}, "800 °C": {"r²SCAN": 3.9, "PBEsol": 4.0, "RPBE": 4.5, "optB86b-vdW": 3.8}}}, "the lowest form, in r²SCAN": {"form": "The guest is on a site of N, 0.07 Å from its centre. An atom of N (2.0 Å from the guest) lies off the sites, 1.89 Å from an atom of Ta.", "guest's nearest atoms' distances, Å": {"N": [2.0], "Ta": [2.42, 2.42, 2.42, 2.43, 2.47, 2.48]}, "guest's Bader charge, e": -0.65, "guest's Bader volume, Å³": 14.1, "guest's moment, μB": 0.09, "relaxation volume, Å³": 26.6, "atoms around the guest (x y z from it, Å)": "N 1.29 -0.75 -1.34; Ta 1.55 0.99 1.56; Ta -0.09 -1.84 1.56; Ta -1.61 0.93 1.55; Ta -1.64 0.94 -1.52; Ta 1.58 1.11 -1.54; Ta -0.17 -1.93 -1.54; N -0.06 0.03 2.96; N 3.01 0.12 0.12; N 1.40 -2.67 0.12; N 1.47 2.64 0.02; N -1.56 2.59 0.01; N -1.56 -2.60 0.02; N -3.03 0.05 0.01; N -0.18 0.09 -3.03"}, "the highest saddle, in r²SCAN": {"on a hop in which": "the guest moves 1.87 Å, an atom of Ta moves 1.54 Å and an atom of Ta moves 1.09 Å", "guest's nearest atoms' distances, Å": {"N": [1.98, 1.98], "Ta": [2.33, 2.37, 2.51, 2.51]}, "guest's Bader charge, e": -0.04, "guest's Bader volume, Å³": 12.7, "guest's moment, μB": 0.0, "relaxation volume, Å³": 28.8, "atoms around the guest (x y z from it, Å)": "N -1.84 -0.11 -0.73; N 1.84 -0.11 -0.73; Ta 0.00 1.16 2.02; Ta 0.00 0.98 -2.16; Ta -1.58 -1.76 0.85; Ta 1.58 -1.76 0.85; N 0.00 -2.57 -0.61; N 0.00 2.69 -0.75; N 1.66 -0.10 2.32; N -1.66 -0.10 2.32; Ta -1.50 -1.68 -2.07; Ta 1.51 -1.68 -2.07; Ta -2.94 0.85 0.83; Ta 2.94 0.85 0.83; N 0.00 -2.56 2.27"}, "path": {"about": "Energies here are r²SCAN's with the quicker settings, over form A, which is the lowest with the final ones. These hops can be repeated without end, and each round advances the guest by 2.94 Å along [0 1 0] on average.", "forms": {"A": {"energy, eV": 0.0, "form": "The guest is on a site of N, 0.07 Å from its centre. An atom of N (2.0 Å from the guest) lies off the sites, 1.89 Å from an atom of Ta."}, "B": {"energy, eV": 0.39, "form": "The guest lies off the sites, 1.69 Å from the nearest."}, "C": {"energy, eV": 0.57, "form": "The guest is on a site of Ta, 0.59 Å from its centre. Empty or shared site: Ta (3.5 Å from the guest). An atom of Ta (2.2 Å from the guest) lies off the sites, 2.0 Å from an atom of N. An atom of Ta (4.6 Å from the guest) lies off the sites, 1.92 Å from an atom of N."}}, "hops": [{"from": "B", "to": "C", "in which": "the guest moves 1.87 Å, an atom of Ta moves 1.54 Å and an atom of Ta moves 1.09 Å", "top, eV": 1.82}, {"from": "C", "to": "B", "in which": "the guest moves 1.87 Å, an atom of Ta moves 1.54 Å and an atom of Ta moves 1.09 Å", "top, eV": 1.82}]}, "notes_on_the_results": {"doubts": ["With the quicker settings r²SCAN also found a structure 0.28 eV under the lowest interstitial, in which the defect has come apart or disordered the host. It isn't counted."]}, "run_times": ["r²SCAN relaxation of the perfect supercell, in our DFT code (128 atoms): 56 s on 16 vCPUs (AMD EPYC).", "r²SCAN single points at the full cutoff, on the fine mesh with a search for lower electronic states, and on the coarse mesh, in our DFT code, 3 runs (128 to 129 atoms): 532 to 614 s each on 16 vCPUs (AMD EPYC).", "single points in PBEsol, RPBE, optB86b-vdW, in our DFT code, 2 runs (128 to 129 atoms): 117 to 3,114 s each on 8 vCPUs (AMD EPYC).", "relaxations of a reference crystal or molecule in each functional, in our DFT code, 8 runs (1 to 4 atoms): 5 to 23 s each on 8 vCPUs (AMD EPYC).", "a search for forms and paths with the learned potential PET-OMat-S 1.0, which only proposes structures (129 atoms): 2,590 s on 8 vCPUs (AMD EPYC).", "a stretch of the search for the lowest path, which is many r²SCAN relaxations and elastic bands, in our DFT code, 4 runs (129 atoms): 2 to 3,397 s each on 16 vCPUs (AMD EPYC, Intel Xeon).", "r²SCAN single points at the full cutoff, on the fine mesh with a search for lower electronic states, and on the coarse mesh, in our DFT code, 3 runs (129 atoms): 678 to 833 s each on 32 vCPUs (AMD EPYC, Intel Xeon).", "single points in HSE06, in our DFT code (129 atoms): 113 s on one H100."]}